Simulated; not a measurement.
{"series": "Reactions of PtH2F4 in the gas: exchange at Pt–F", "what_changes": "the other molecule", "about": "These values are gathered from the members' own records, and the series may have further members that aren't given here. A pair of members is compared in the methods that have both. The methods disagree on it if two put it in opposite orders, each by more than any stated margin, and it's otherwise too close to tell if one is within that margin. Signs are counted likewise. A percentage is null where the mean size is within the margin. Agreement between methods doesn't show that they're right.", "quantities": [{"quantity": "the reaction's enthalpy at 298 K, in kJ/mol", "methods_and_checks": ["Single points in def2-TZVPD in PySCF, on ωB97X-D3(BJ) structures (or in a few cases ωB97X-V's) that the learned potential OrbMol-v2 proposed, with harmonic thermal terms. Each is one reaction of free molecules in the gas, which was listed by rule, and the pair may react faster in another way. Against measurements on small molecules, ωB97M-V missed three of our five marks. Its reaction enthalpies are off by 7 kJ/mol on average (8%) in 27 cases with no transition metal, which passed, and by 20 (24%) in 14 with one, which missed. Its 16 rates of abstraction are off threefold on average, which passed. Its 12 other rates are off twentyfold, and their changes between like cases by 106%, which missed. The worst are its only two of transition metals: Ti(NMe2)4 with NH3 is ten million times too slow, for no known reason, and Fe(CO)4 with H2, which changes spin, 20,000 times too fast. Its 20 activation energies are off by 7 kJ/mol (42%), which missed. In that order CCSD(T), which lacks that Ti case, is off by 6%, 16%, elevenfold, eightfold and 21%. Four more cases have no calculated rate. Nearly all the rates are of silanes and germanes, and none is of Mo, W, Ru, Rh or Ir, nor of an exchange between centres, a silylation, an addition to an oxo or a transfer of O."], "members": [{"member": "PtH2F4 + AlH3 → PtH3F3 + AlH2F (PtH3F3 as a triplet)", "note": "Its own record has doubts.", "ωB97M-V": 70.8, "PBE0-D3(BJ)": 39.4, "r²SCAN-D4": -6.0}, {"member": "PtH2F4 + BH3 → PtH3F3 + BH2F (PtH3F3 as a triplet)", "note": "Its own record has doubts.", "ωB97M-V": 109.0, "PBE0-D3(BJ)": 73.1, "r²SCAN-D4": 32.9}, {"member": "PtH2F4 + H2 → PtH3F3 + HF (PtH3F3 as a triplet)", "note": "Its own record has doubts.", "ωB97M-V": 247.4, "PBE0-D3(BJ)": 208.5, "r²SCAN-D4": 179.0}, {"member": "PtH2F4 + SiH4 → PtH3F3 + SiH3F (PtH3F3 as a triplet)", "note": "Its own record has doubts.", "ωB97M-V": 134.7, "PBE0-D3(BJ)": 104.8, "r²SCAN-D4": 61.2}], "agreement": {"margin": 4.0, "all methods": {"on_each_member's_sign": {"agree": 3, "disagree": 1}, "on_each_pair's_order": {"agree": 6, "disagree": 0}}, "PBE0-D3(BJ) against ωB97M-V": {"on_each_member's_sign": {"agree": 4, "disagree": 0}, "on_each_pair's_order": {"agree": 6, "disagree": 0}, "mean_difference": -34.0, "mean_absolute_difference_as_percent_of_the_mean_size": 24.2, "mean_absolute_difference_in_changes_between_members_as_percent_of_their_mean_size": 5.7}, "r²SCAN-D4 against ωB97M-V": {"on_each_member's_sign": {"agree": 3, "disagree": 1}, "on_each_pair's_order": {"agree": 6, "disagree": 0}, "mean_difference": -73.7, "mean_absolute_difference_as_percent_of_the_mean_size": 52.5, "mean_absolute_difference_in_changes_between_members_as_percent_of_their_mean_size": 5.0}}}]}